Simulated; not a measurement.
{"solid": "ZrBr2", "about": "A crystal that was calculated as a possible film or rival in conductors' atomic layer deposition. It may be unstable, or no solid at these temperatures. It was relaxed from a database's structure, with no shaking. No other forms were searched, so this needn't be the lowest or the usual one.", "method": "Plane-wave PAW DFT, with no Hubbard U or spin–orbit coupling. rev-vdW-DF2 made the structures, and the other functionals are single points on those. Each energy had a search for lower electronic states, and is extrapolated to no smearing. optB88-vdW is close kin to rev-vdW-DF2, so their agreement shows little, and RPBE has no dispersion, which leaves layered and molecular crystals strained or unbound. Every functional's thermal terms come from rev-vdW-DF2's harmonic phonons (by phonopy), at a fixed volume, with no electronic, magnetic or configurational entropy. Melting, sublimation and other changes of phase are ignored.", "lab_check": "This sort of solid hasn't been checked against measurements here.", "formation_in_eV_an_atom": {"from": "solid Zr and Br₂ as an ideal gas at 1 bar", "static_energy": {"rev-vdW-DF2": -1.479, "r²SCAN+rVV10": -1.659, "optB88-vdW": -1.552, "RPBE": -1.197}, "agreement_on_that": "The methods agree on the sign, and range over 0.46 eV an atom, or 31% of their mean.", "enthalpy_at_298_K": {"rev-vdW-DF2": -1.465, "r²SCAN+rVV10": -1.646, "optB88-vdW": -1.539, "RPBE": -1.184}, "free_energy_at_200_°C": {"rev-vdW-DF2": -1.205, "r²SCAN+rVV10": -1.385, "optB88-vdW": -1.278, "RPBE": -0.923}, "free_energy_at_300_°C": {"rev-vdW-DF2": -1.152, "r²SCAN+rVV10": -1.332, "optB88-vdW": -1.225, "RPBE": -0.87}, "free_energy_at_400_°C": {"rev-vdW-DF2": -1.099, "r²SCAN+rVV10": -1.28, "optB88-vdW": -1.173, "RPBE": -0.818}}, "in_rev-vdW-DF2": {"space_group": "R-3 (148)", "volume_in_Å³_an_atom": 27.54, "shortest_distances_in_Å": {"Br–Zr": 2.668, "Zr–Zr": 3.175}, "structure": {"cell": {"a_Å": 8.434, "b_Å": 8.434, "c_Å": 8.434, "alpha": 107.287, "beta": 107.287, "gamma": 107.287}, "fractional_positions": "Zr 0.0327 0.2922 0.0985; Zr 0.0985 0.0327 0.2922; Zr 0.2922 0.0985 0.0327; Zr 0.9673 0.7078 0.9015; Zr 0.9015 0.9673 0.7078; Zr 0.7078 0.9015 0.9673; Br 0.3787 0.4566 0.1494; Br 0.1494 0.3787 0.4566; Br 0.4566 0.1494 0.3787; Br 0.6213 0.5434 0.8506; Br 0.8506 0.6213 0.5434; Br 0.5434 0.8506 0.6213; Br 0.6861 0.2298 0.0784; Br 0.2298 0.0784 0.6861; Br 0.0784 0.6861 0.2298; Br 0.3139 0.7702 0.9216; Br 0.7702 0.9216 0.3139; Br 0.9216 0.3139 0.7702"}, "phonons": {"atoms_in_the_supercell": 18, "highest_in_cm⁻¹_with_no_LO–TO_splitting": 237, "zero_point_energy_in_eV_an_atom": 0.023, "entropy_at_298_K_in_J/K_a_mole_of_formula_units": 124.7}}, "Kohn–Sham_gap_in_eV_on_the_k-mesh,_which_can_miss_the_band_edges_or_a_crossing": {"rev-vdW-DF2": 0.0, "r²SCAN+rVV10": 0.2, "optB88-vdW": 0.0, "RPBE": 0.0}, "moments_in_μB": {"rev-vdW-DF2": {"largest_on_an_atom": 0.3, "net_a_formula_unit": 0.33}, "r²SCAN+rVV10": {"largest_on_an_atom": 0.43, "net_a_formula_unit": 0.33}, "optB88-vdW": {"largest_on_an_atom": 0.3, "net_a_formula_unit": 0.33}, "RPBE": {"largest_on_an_atom": 0.3, "net_a_formula_unit": 0.33}}, "doubts": ["Only collinear magnetic orders that fit this cell were searched. Without a U these functionals describe such a salt's open d shells poorly.", "Some of these results are doubtful; see the notes after them."], "notes_on_the_results": {"doubts": ["4.6% of its modes are imaginary, down to 107i cm⁻¹, so either this structure would distort or the supercell or its k-mesh is too small. They count as 50 cm⁻¹, which makes its entropy doubtful."]}, "run_times": ["rev-vdW-DF2 relaxation of a crystal, 2 runs (18 atoms): 11 to 14 s each on 16 vCPUs (AMD EPYC).", "rev-vdW-DF2 single point, with a search for lower electronic states, 2 runs (18 atoms): 40 to 49 s each on 16 vCPUs (AMD EPYC, Intel Xeon).", "r²SCAN+rVV10 single point, with a search for lower electronic states (18 atoms): 199 s on 16 vCPUs (AMD EPYC).", "optB88-vdW single point, with a search for lower electronic states (18 atoms): 53 s on 16 vCPUs (AMD EPYC).", "RPBE single point, with a search for lower electronic states (18 atoms): 29 s on 16 vCPUs (AMD EPYC).", "rev-vdW-DF2 forces for phonopy's finite displacements, in the DFT code (18 atoms): 69 s on 16 vCPUs (AMD EPYC)."]}